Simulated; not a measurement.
{"formula": "Bi3NbO7", "space_group": "P-1", "property": "Bader charges", "method": {"name": "r²SCAN, with Bader's analysis of the density", "program": "our DFT code", "known_error": "In our tests on over 100 crystals, our DFT code's and VASP's mean charges of an element differed by 0.01 e in the median, and by about 0.3 e at most, in perchlorates, where our DFT code's match a calculation with all the electrons."}, "notes": ["Sites are numbered by element in the order of the structure's list, and are given only where an element's atoms differ by 0.05 e or more.", "A Bader charge is not an oxidation state: in a salt it's usually smaller, and in an alloy it also counts how the atoms share the space.", "Our own script averages the atoms' charges, and gives any maximum of the density on a bond between two like atoms of a non-metal or metalloid to those atoms.", "The values leave out spin–orbit coupling.", "The remaining notes are on the crystal's structure and ground state.", "With spin–orbit coupling a gap in r²SCAN is usually too narrow, so it needn't be nearer the real one than the gap without."], "structure": {"cell": {"a": 6.657, "b": 6.966, "c": 7.64, "alpha": 73.15, "beta": 88.9, "gamma": 75.6}, "sites": [["Bi", "2i", 0.2599, 0.4884, 0.3805], ["Bi", "2i", 0.2657, 0.5389, 0.8719], ["Bi", "2i", 0.4841, 0.0148, 0.7569], ["Nb", "1a", 0, 0, 0], ["Nb", "1b", 0, 0, 0.5], ["O", "2i", 0.0924, 0.9295, 0.7684], ["O", "2i", 0.1036, 0.6978, 0.1264], ["O", "2i", 0.0972, 0.697, 0.5278], ["O", "2i", 0.2752, 0.0392, 0.4337], ["O", "2i", 0.2753, 0.0501, 0.0331], ["O", "2i", 0.4736, 0.3819, 0.689], ["O", "2i", 0.4725, 0.3343, 0.1292]], "relaxed_in": "r²SCAN", "starting_structure": "a guess, made by putting other elements into another crystal's structure, and relaxing or resizing it with learned potentials"}, "values": {"mean_charges_e": {"Bi": 1.96, "Nb": 2.89, "O": -1.25}, "charges_of_unlike_sites_e": {"Bi1": 1.93, "Bi2": 1.96, "Bi3": 2.0}, "mean_basin_volumes_Å3": {"Bi": 19.0, "Nb": 9.0, "O": 14.0}}, "ground_state": {"method": "r²SCAN", "program": "our DFT code", "energy_above_hull_meV_per_atom": 0, "magnetic_order": "none"}, "notes_on_the_results": {"notes": ["The remaining notes are on the crystal's structure and ground state.", "Without spin–orbit coupling, a wide gap in r²SCAN of an oxide of Bi is typically within about 10% of the measured edge of absorption."]}, "run_times": {"this_property": ["Our DFT code, r²SCAN single point with Bader charges (22 atoms, 120 k-points): 18 s on 16 vCPUs (AMD EPYC)."]}}